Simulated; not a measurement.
{"formula": "Ag3PO4", "space_group": "C2/c", "property": "Seebeck coefficient against doping and temperature", "of": {"carriers": "electrons"}, "method": {"name": "Boltzmann equation at a constant relaxation time, on HSE06's bands with spin–orbit coupling, as our own script fitted them to its levels and r²SCAN's", "program": "The DFT code and BoltzTraP2 26.3.1", "known_error": "In our tests on 16 doped crystals with gaps under 1 eV in r²SCAN, it missed 66 measured coefficients by 20 μV/K in the median, and nine in ten by under 70."}, "notes": ["BoltzTraP2 interpolated the bands from 242 k-points that symmetry leaves distinct, and misses further points near the edges by about 1 meV.", "Each mass is that of one parabolic band with as many electrons and the same conductivity or Seebeck coefficient.", "The values without an axis are for grains of all orientations side by side. In so low a symmetry the axes are the conductivity's principal ones, which are found anew at each doping and temperature.", "While one sign of carrier conducts, the coefficient depends on how the relaxation time changes with energy, and not on its length. The second set of values has scattering in proportion to the density of states, which in doped crystals missed measurements by more, nearly always falling short, and sometimes had the wrong sign.", "The highest power factor is sought among the dopings of 10¹⁷ to 10²¹ per cm³ that give the coefficient the carriers' own sign, and leave the Fermi level within 0.5 eV of the gap.", "Doping only moves the Fermi level in the static crystal's bands, which is crude at 10²¹ per cm³. Phonon drag and polarons are left out, and whether the crystal can be so doped or so heated isn't calculated.", "The remaining notes are on the crystal's structure and ground state.", "r²SCAN puts Cu's and Ag's filled d levels too high, so such a compound's gap is typically 0.8 to 1.5 eV too narrow, and can close."], "caution": "Some of these results are doubtful; see the notes after them.", "values": {"net_doping_per_cm3": [1e+18, 1e+19, 1e+20, 1e+21], "seebeck_coefficient_microvolt_per_K": {"300 K": [-419, -226, -76, null], "600 K": [-509, -313, -136, null], "900 K": [-563, -366, -180, null]}, "seebeck_coefficient_with_scattering_by_density_of_states_microvolt_per_K": {"300 K": [-370, -183, -50, null], "600 K": [-460, -266, -98, null], "900 K": [-513, -317, -136, null]}, "seebeck_coefficient_by_axis_microvolt_per_K": {"best conducting": {"300 K": [-417, -225, -75, null], "600 K": [-506, -310, -134, null], "900 K": [-560, -363, -178, null]}, "second": {"300 K": [-420, -227, -77, null], "600 K": [-510, -314, -137, null], "900 K": [-564, -366, -180, null]}, "third": {"300 K": [-421, -229, -78, null], "600 K": [-512, -316, -138, null], "900 K": [-566, -369, -182, null]}}, "conductivity_over_relaxation_time_1e18_per_ohm_m_s": {"300 K": [0.052, 0.52, 5.0, null], "600 K": [0.051, 0.5, 4.9, null], "900 K": [0.049, 0.49, 4.8, null]}, "conductivity_over_relaxation_time_by_axis_1e18_per_ohm_m_s": {"best conducting": {"300 K": [0.074, 0.73, 6.9, null], "600 K": [0.071, 0.7, 6.7, null], "900 K": [0.068, 0.68, 6.6, null]}, "second": {"300 K": [0.05, 0.5, 4.8, null], "600 K": [0.049, 0.49, 4.8, null], "900 K": [0.048, 0.48, 4.7, null]}, "third": {"300 K": [0.033, 0.33, 3.2, null], "600 K": [0.032, 0.32, 3.2, null], "900 K": [0.032, 0.32, 3.2, null]}}, "undoped_seebeck_coefficient_microvolt_per_K": {"900 K": -615}, "undoped_seebeck_coefficient_with_scattering_by_density_of_states_microvolt_per_K": {"900 K": -985}, "undoped_seebeck_coefficient_by_axis_microvolt_per_K": {"best conducting": {"900 K": -584}, "second": {"900 K": -676}, "third": {"900 K": -594}}, "undoped_conductivity_over_relaxation_time_1e18_per_ohm_m_s": {"900 K": 0.00014}, "undoped_conductivity_over_relaxation_time_by_axis_1e18_per_ohm_m_s": {"best conducting": {"900 K": 0.00019}, "second": {"900 K": 0.00013}, "third": {"900 K": 9.1e-05}}, "undoped_carriers_of_each_sign_per_cm3": {"900 K": 2300000000000000.0}, "fermi_level_above_the_conduction_band_bottom_eV": {"300 K": [-0.06, 0.01, 0.13, null], "600 K": [-0.18, -0.05, 0.11, null], "900 K": [-0.31, -0.13, 0.09, null]}, "conductivity_mass_in_electron_masses": {"300 K": [0.54, 0.54, 0.57, null], "600 K": [0.56, 0.56, 0.58, null], "900 K": [0.57, 0.57, 0.59, null]}, "seebeck_mass_in_electron_masses": {"300 K": [0.56, 0.56, 0.57, null], "600 K": [0.56, 0.56, 0.57, null], "900 K": [0.57, 0.57, 0.58, null]}, "highest_power_factor_over_relaxation_time_1e10_W_per_m_K2_s": {"300 K": 3.2, "600 K": 9.0, "900 K": 16}, "doping_at_that_power_factor_per_cm3": {"300 K": 4e+19, "600 K": 1e+20, "900 K": 2e+20}, "seebeck_coefficient_at_that_power_factor_microvolt_per_K": {"300 K": -131, "600 K": -131, "900 K": -134}, "gap_of_these_bands_eV": 1.76}, "structure": {"cell": {"a": 9.996, "b": 4.942, "c": 9.988, "beta": 116.16}, "sites": [["Ag", "4a", 0, 0, 0], ["Ag", "8f", 0.2369, 0.447, 0.0955], ["P", "4e", 0, 0.5084, 0.25], ["O", "8f", 0.084, 0.3278, 0.389], ["O", "8f", 0.1124, 0.312, 0.7224]], "relaxed_in": "r²SCAN", "starting_structure": "a guess, made by putting other elements into another crystal's structure, and relaxing or resizing it with learned potentials"}, "ground_state": {"method": "r²SCAN", "program": "dft", "energy_above_hull_meV_per_atom": 0, "magnetic_order": "none"}, "notes_on_the_results": {"notes": ["The bands are r²SCAN's, corrected by a fit to HSE06's own levels at 39 k-points. Near the edges the fit misses a point that is left out of it by about 3 meV, on average.", "The bands have a gap of 1.76 eV, against a gap of 0.76 eV in r²SCAN with spin–orbit coupling.", "Within 0.3 eV of their bottom, the conduction bands have minima at Γ (one valley).", "The undoped values hang on the gap, and the coefficient above all on the assumption that electrons and holes have the same relaxation time. At 900 K they hold only for a perfect crystal, since a real one's defects can outnumber so few carriers. At 900 K the coefficient can be tens of μV/K off, since the sums count no state over 18 kT from the Fermi level. At 300 and 600 K the gap is too wide for the sums to give them.", "A null Seebeck coefficient at one doping is where the Fermi level would lie over 0.5 eV beyond the gap, which wasn't calculated."]}, "run_times": {"this_property": ["r²SCAN+SOC single point with band energies, 7 runs (16 atoms, 98 k-points): from 19 s (bands at 9 k-points) to 38 s (bands at 82 k-points) on 16 vCPUs (AMD EPYC), summing to 3.3 min.", "Gaussian-process model of a hybrid's correction to the bands, 3 runs: 1 to 2 s each on 4 vCPUs (AMD EPYC), summing to 5 s.", "HSE06+SOC single point with band energies, 4 runs (16 atoms, 25 k-points, light settings): from 54 s to 65 s (both of those: bands at 6 k-points) on 32 vCPUs (AMD EPYC), summing to 4.0 min.", "BoltzTraP2, band interpolation and Boltzmann transport (16 atoms, 7 bands, 242 irreducible k-points): 6 s on 4 vCPUs (AMD EPYC).", "BoltzTraP2, band interpolation and search for valleys (16 atoms, 7 bands, 242 irreducible k-points): 4 s on 4 vCPUs (AMD EPYC).", "Together these used 3.0 vCPU-hours."]}}